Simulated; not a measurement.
{"material": "Fm-3m PrH₂(111) on Cm ScAl₃N₄(010) [wurtzite (11-20)]", "family": "metals on semiconductors and insulators", "design": {"substrate": "ScAl3N4", "film": "PrH2", "fit": 1}, "method": "One abrupt interface between two stoichiometric slabs in vacuum, at 0 K, with the film strained to the substrate. Indices are on the axes of each space group's standard setting. Each crystal was relaxed beforehand in r²SCAN+rVV10 in VASP. The learned potential PET-MAD ranked its faces and endings, and with D3 chose the arrangement, and but for magnetic metals and some other magnets set the film's thinning and inner displacements and each slab's far face, which DFT holds as they are. r²SCAN+rVV10 in our DFT code (PAW, 480 eV, dipole correction) relaxed up to 6 Å on each side of the interface, and the same atoms of each slab alone, for up to three pairs of endings. The values are those of the pair with the highest work of separation less the cost of its two cuts, which is the potential's less what the bare slabs gain in DFT. Band edges are those of the unstrained bulk crystals in HSE06, plus any spin–orbit shift from r²SCAN in VASP, lined up by the atoms' potentials in each slab's middle, and followed to the interface along any field there.", "check_against_measurements": {"summary": "The barriers were compared with published measurements on 249 pairs, whatever face was measured and with a pair's two barriers related by its measured gap, and were 0.45 eV off for electrons and 0.53 for holes (root mean square), with the largest misses on wide gaps. Their differences between two substrates under one metal beat predicting none, though for electrons only narrowly without the gaps of over 5 eV, but those between two metals on one substrate didn't: they were 0.44 eV off against 0.38, though 70% of those measured at 0.2 eV or more had the right sign. The works were compared with those of 62 pairs, mostly from liquid drops on ceramics or glass and then raised by 28% (the median by which the solid metals' calculated surface energies exceed their liquids' measured surface tensions), and were 0.76 J/m² too high on average, most of all on nitrides, SiC and diamond, and their differences were worse than predicting none (1.04 against 0.54 J/m²). The dipole is unchecked. Where two metals' barriers were calculated to differ by 0.65 eV or more, the measured difference was typically a third of that, so a ranking of metals is the calculation's, and may not hold in real contacts. The 25 electron barriers that were calculated at 0.6 eV or less, with 1.5 eV or more for holes, were 0.5 eV too low on average. About a fifth of the library was added after this comparison: most of its magnets, ordered alloys and semimetals, every crystal of over 24 atoms, and those with Pr, Nd or a noble gas. Eleven electron barriers with those metals, seven of them Cr's, were then 0.77 eV off, or 0.43 without Cr on BN, which was 2.2 eV too low. Three more were stopped unfinished.", "properties": {"electron barrier": {"bar": "missed, with an error in a change of substrate of 0.63 eV, against a bar of 0.40 and 1.31 for predicting no change", "least_change_taken_as_resolved": "0.65 eV"}, "hole barrier": {"bar": "missed, with an error in a change of substrate of 0.80 eV, against a bar of 0.40 and 1.71 for predicting no change", "least_change_taken_as_resolved": "0.8 eV"}}, "failed": {"a barrier's change between two metals on one substrate": "an error of 0.44 eV, against a bar of 0.40 and 0.38 for predicting no change", "work of separation": "an error in a change of 1.04 J/m², against a bar of 0.45 and 0.54 for predicting no change"}}, "known_limit": "Against measurements of liquid metals on crystals with a gap, this method's works of separation did worse than predicting no change. They are those of ideal, clean faces, and can be many times the measured ones, above all on diamond, SiC and nitrides. Our DFT code often warns that a k-mesh, which is shifted off Γ, lacks the crystal's symmetry. For 107 bulk crystals with that warning, the HSE06 gaps were within 0.1 eV of VASP's. Its effect on the slabs is untested.", "warnings": ["The 4f electrons of Pr are held in the core, as for a trivalent atom, by pslibrary's PAW files with an added f projector that was set by agreement with VASP.", "ScAl₃N₄ is a small ordered cell, which stands for a crystal whose mixed atoms are usually disordered. Its gap and band edges may differ from a random one's by a few tenths of an eV.", "Nothing tests how far the two crystals would react in time, or whether this interface could be grown. Other faces, endings or oxygen contents can give very different values."], "caution": "Some of these results are doubtful; see the notes after them.", "substrate": {"formula": "ScAl3N4", "space_group": "Cm", "lattice_lengths_A": [11.554, 3.202, 5.592], "face": "(010)", "cells_in_the_ending": 1, "outer_planes_before_relaxing": "ScAl₃N₄, ScAl₃N₄ at 1.6 Å", "on_the_relaxed_bare_face": "each element's outermost atom lies at a depth of 0.0 Å for Sc, 0.1 Å for N and 0.4 Å for Al", "hse06_gap_eV": 5.04, "r2scan_rvv10_gap_without_spin_orbit_coupling_eV": 4.23, "spin_orbit_coupling_included": false, "bare_ionisation_energy_eV": 6.02, "bare_electron_affinity_eV": 0.98}, "film": {"formula": "PrH2", "space_group": "Fm-3m", "lattice_lengths_A": [5.542, 5.542, 5.542], "face": "(111)", "cells_in_the_ending": 1, "outer_planes_before_relaxing": "H, Pr at 0.8 Å, H at 1.6 Å", "on_the_relaxed_bare_face": "each element's outermost atom lies at a depth of 0.0 Å for H and 1.0 Å for Pr", "note": "The lattice lengths are the unstrained crystal's, and the bare levels the strained film's.", "bare_work_function_eV": 3.04}, "fit": "9 cells of PrH₂(111) on 2 of ScAl₃N₄(010), with [1-10] along [001], in 113.1 Å² and 300 atoms; the film is strained by −0.7% and −4.9% in the plane and +1.6% along its normal", "values": {"electron_barrier_eV": 1.99, "hole_barrier_eV": 3.05, "work_of_separation_J_per_m2": 1.37, "shortest_distance_across_A": 1.7, "interface_dipole_eV": 0.07}, "standard_errors": {}, "definitions": {"electron_barrier_eV": "The substrate's conduction edge less the Fermi level.", "hole_barrier_eV": "The Fermi level less the substrate's valence edge.", "work_of_separation_J_per_m2": "The energy to part the interface into two relaxed slabs, with the film still strained.", "shortest_distance_across_A": "The shortest distance between an atom of the substrate and one of the film.", "interface_dipole_eV": "How far joining raises the film's levels against the substrate's, from where a common vacuum level puts them."}, "search": ["the learned potential PET-MAD, with D3's dispersion, relaxed 32 placings, and has a work of separation of 1.61 J/m² for this one", "ScAl₃N₄ ends, before relaxing and in one cell of its face, in ScAl₃N₄, ScAl₃N₄ at 1.6 Å", "PrH₂ ends, before relaxing and in one cell of its face, in H, Pr at 0.8 Å, H at 1.6 Å", "ScAl₃N₄'s indices are on its ordered cell's axes, and its (010) is the (11-20) face of its parent wurtzite", "the potential has no spin, and was given La in place of Pr"], "other_endings": [], "bonding": "shortest distance across 1.70 Å (H–Al, the film's atom first); contacts within 1.17 times their covalent radii and 0.7 Å of both atoms' shortest: H–Al 3.5 per nm² at 1.70–1.78 Å, H–Sc 1.8 per nm² at 2.08–2.23 Å, Pr–N 8.8 per nm² at 2.63–3.12 Å, Pr–Al 1.8 per nm² at 3.09–3.31 Å", "structure": {"cell_A": [[-11.184, 0.0, 0.0], [-5.592, -10.111, 0.0], [0.0, 0.0, 44.8]], "symbols": "Sc Al Al Al N N N N Sc Al Al Al N N N N Sc Al Al Al N N N N Sc Al Al Al N N N N Sc Al Al Al N N N N Sc Al Al Al N N N N Sc Al Al Al N N N N Sc Al Al Al N N N N Sc Al Al Al N N N N Sc Al Al Al N N N N Sc Al Al Al N N N N Sc Al Al Al N N N N Sc Al Al Al N N N N Sc Al Al Al N N N N Sc Al Al Al N N N N Sc Al Al Al N N N N Sc Al Al Al N N N N Sc Al Al Al N N N N Sc Al Al Al N N N N Sc Al Al Al N N N N Sc Al Al Al N N N N Sc Al Al Al N N N N Sc Al Al Al N N N N Sc Al Al Al N N N N H Pr H H Pr H H Pr H H Pr H H Pr H H Pr H H Pr H H Pr H H Pr H H Pr H H Pr H H Pr H H Pr H H Pr H H Pr H H Pr H H Pr H H Pr H H Pr H H Pr H H Pr H H Pr H H Pr H H Pr H H Pr H H Pr H H Pr H H Pr H H Pr H H Pr H H Pr H H Pr H H Pr H H Pr H H Pr H H Pr H", "substrate_atoms": 192, "positions_from_the_learned_potential_A": [[-8.47, -5.12, 6.79], [-6.7, -7.4, 7.36], [-8.17, -9.98, 7.24], [-6.78, -2.45, 7.27], [-6.54, -5.64, 7.07], [-8.33, -8.18, 7.15], [-6.63, -0.71, 6.87], [-8.41, -3.18, 7.15], [-11.16, -0.05, 8.46], [-9.32, -2.51, 8.6], [-11.2, -5.01, 8.56], [-9.35, -7.56, 8.61], [-9.18, -0.6, 8.6], [-11.18, -3.05, 8.62], [-9.46, -5.7, 8.48], [-11.18, -8.08, 8.66], [-8.41, -5.07, 10.14], [-6.5, -7.5, 10.25], [-8.34, -10.08, 10.21], [-6.55, -2.51, 10.23], [-6.41, -5.59, 10.21], [-8.36, -8.1, 10.21], [-6.6, -0.63, 10.14], [-8.4, -2.99, 10.23], [-11.18, -0.0, 11.79], [-9.28, -2.43, 11.79], [-11.15, -5.0, 11.79], [-9.32, -7.57, 11.79], [-9.19, -0.53, 11.79], [-11.14, -3.04, 11.79], [-9.43, -5.7, 11.79], [-11.18, -8.03, 11.79], [-8.39, -5.06, 13.39], [-6.48, -7.49, 13.39], [-8.35, -10.06, 13.39], [-6.53, -2.51, 13.39], [-6.39, -5.58, 13.39], [-8.35, -8.1, 13.39], [-6.63, -0.64, 13.39], [-8.39, -2.98, 13.39], [-11.18, -0.0, 15.0], [-9.28, -2.43, 15.0], [-11.15, -5.0, 15.0], [-9.32, -7.57, 15.0], [-9.19, -0.53, 15.0], [-11.14, -3.04, 15.0], [-9.43, -5.7, 15.0], [-11.18, -8.03, 15.0], [-8.39, -5.06, 16.6], [-6.48, -7.49, 16.6], [-8.35, -10.06, 16.6], [-6.53, -2.51, 16.6], [-6.39, -5.58, 16.6], [-8.35, -8.1, 16.6], [-6.63, -0.64, 16.6], [-8.39, -2.98, 16.6], [-11.18, -0.0, 18.2], [-9.28, -2.43, 18.2], [-11.15, -5.0, 18.2], [-9.32, -7.57, 18.2], [-9.19, -0.53, 18.2], [-11.14, -3.04, 18.2], [-9.43, -5.7, 18.2], [-11.18, -8.03, 18.2], [-8.4, -5.07, 19.82], [-6.49, -7.49, 19.76], [-8.36, -10.07, 19.77], [-6.53, -2.5, 19.78], [-6.4, -5.58, 19.8], [-8.36, -8.09, 19.78], [-6.63, -0.63, 19.82], [-8.38, -3.0, 19.79], [-11.16, -0.03, 21.4], [-9.26, -2.44, 21.35], [-11.16, -5.02, 21.37], [-9.38, -7.55, 21.31], [-9.16, -0.54, 21.38], [-11.12, -3.07, 21.37], [-9.43, -5.68, 21.5], [-11.22, -8.06, 21.37], [-8.41, -5.0, 23.13], [-6.59, -7.52, 22.83], [-8.41, -10.09, 22.87], [-6.49, -2.49, 23.04], [-6.47, -5.62, 22.92], [-8.37, -8.14, 22.82], [-6.66, -0.6, 23.19], [-8.36, -2.93, 23.02], [-0.38, -0.07, 24.59], [-9.46, -2.23, 24.36], [-11.04, -5.06, 24.42], [-9.29, -7.57, 24.3], [-9.56, -0.38, 24.44], [-11.09, -3.18, 24.5], [-9.34, -5.75, 24.9], [-11.05, -8.02, 24.45], [-2.88, -5.12, 6.79], [-12.29, -7.4, 7.36], [-13.76, -9.98, 7.24], [-12.37, -2.45, 7.27], [-12.13, -5.64, 7.07], [-13.92, -8.18, 7.15], [-1.04, -0.71, 6.87], [-2.81, -3.18, 7.15], [-5.57, -0.05, 8.46], [-3.72, -2.51, 8.6], [-5.61, -5.01, 8.56], [-14.95, -7.56, 8.61], [-3.59, -0.6, 8.6], [-5.59, -3.05, 8.62], [-3.86, -5.7, 8.48], [-5.59, -8.08, 8.66], [-2.82, -5.07, 10.14], [-12.09, -7.5, 10.25], [-13.94, -10.08, 10.21], [-12.14, -2.51, 10.23], [-12.0, -5.59, 10.21], [-13.96, -8.1, 10.21], [-1.01, -0.63, 10.14], [-2.81, -2.99, 10.23], [-5.59, -0.0, 11.79], [-3.69, -2.43, 11.79], [-5.56, -5.0, 11.79], [-14.91, -7.57, 11.79], [-3.59, -0.53, 11.79], [-5.55, -3.04, 11.79], [-3.83, -5.7, 11.79], [-5.59, -8.03, 11.79], [-13.98, -5.06, 13.39], [-12.07, -7.49, 13.39], [-13.94, -10.06, 13.39], [-12.12, -2.51, 13.39], [-11.98, -5.58, 13.39], [-13.94, -8.1, 13.39], [-1.04, -0.64, 13.39], [-2.79, -2.98, 13.39], [-5.59, -0.0, 15.0], [-3.69, -2.43, 15.0], [-5.56, -5.0, 15.0], [-14.91, -7.57, 15.0], [-3.59, -0.53, 15.0], [-5.55, -3.04, 15.0], [-3.83, -5.7, 15.0], [-5.59, -8.03, 15.0], [-13.98, -5.06, 16.6], [-12.07, -7.49, 16.6], [-13.94, -10.06, 16.6], [-12.12, -2.51, 16.6], [-11.98, -5.58, 16.6], [-13.94, -8.1, 16.6], [-1.04, -0.64, 16.6], [-2.79, -2.98, 16.6], [-5.59, -0.0, 18.2], [-3.69, -2.43, 18.2], [-5.56, -5.0, 18.2], [-14.91, -7.57, 18.2], [-3.59, -0.53, 18.2], [-5.55, -3.04, 18.2], [-3.83, -5.7, 18.2], [-5.59, -8.03, 18.2], [-13.99, -5.08, 19.84], [-12.09, -7.5, 19.77], [-13.94, -10.06, 19.78], [-12.12, -2.51, 19.77], [-12.0, -5.59, 19.79], [-13.96, -8.08, 19.81], [-1.04, -0.64, 19.81], [-2.79, -3.01, 19.78], [-5.64, -0.03, 21.45], [-3.7, -2.48, 21.34], [-5.57, -4.98, 21.36], [-14.94, -7.55, 21.38], [-3.66, -0.57, 21.33], [-5.58, -3.03, 21.4], [-3.83, -5.67, 21.54], [-5.59, -8.05, 21.34], [-14.03, -5.17, 23.24], [-12.09, -7.53, 22.97], [-14.01, -10.05, 23.01], [-12.13, -2.6, 22.92], [-12.03, -5.63, 22.97], [-14.01, -8.09, 23.03], [-1.13, -0.74, 22.92], [-2.76, -3.09, 22.92], [-11.15, -10.02, 24.74], [-3.65, -2.38, 24.4], [-5.54, -5.03, 24.38], [-15.29, -7.8, 24.43], [-3.59, -0.51, 24.5], [-5.38, -3.18, 24.45], [-4.02, -5.95, 25.0], [-5.93, -8.13, 24.46], [-14.05, -9.2, 38.01], [-10.32, -7.0, 37.0], [-12.19, -8.16, 36.14], [-10.32, -7.01, 34.67], [-12.18, -8.17, 33.72], [-14.05, -9.34, 32.8], [-12.17, -8.11, 31.3], [-14.08, -9.26, 30.48], [-10.36, -7.15, 29.41], [-14.08, -9.05, 28.13], [-6.82, -0.5, 27.66], [-12.37, -8.67, 26.5], [-6.59, -9.2, 38.01], [-14.05, -7.0, 37.0], [-4.73, -8.16, 36.14], [-14.05, -7.01, 34.67], [-4.73, -8.17, 33.72], [-6.59, -9.34, 32.8], [-4.79, -8.14, 31.31], [-6.58, -9.36, 30.35], [-14.05, -7.04, 29.46], [-6.46, -9.4, 27.84], [-9.99, -0.41, 27.17], [-15.27, -8.37, 26.13], [-10.32, -9.2, 38.01], [-6.59, -7.0, 37.0], [-8.46, -8.16, 36.14], [-6.59, -7.01, 34.67], [-8.46, -8.17, 33.72], [-10.32, -9.34, 32.8], [-8.43, -8.2, 31.3], [-10.31, -9.33, 30.43], [-6.56, -7.19, 29.32], [-10.44, -9.36, 27.98], [-2.98, -0.38, 26.94], [-8.6, -8.17, 25.85], [-12.19, -5.83, 38.01], [-8.46, -3.63, 37.0], [-10.32, -4.79, 36.14], [-8.46, -3.64, 34.67], [-10.32, -4.8, 33.72], [-12.18, -5.97, 32.8], [-10.27, -4.82, 31.28], [-12.16, -5.91, 30.38], [-8.49, -3.88, 29.38], [-12.03, -5.77, 28.0], [-10.52, -7.19, 26.93], [-12.02, -5.55, 25.77], [-4.73, -5.83, 38.01], [-12.18, -3.63, 37.0], [-2.87, -4.79, 36.14], [-12.18, -3.64, 34.67], [-2.86, -4.8, 33.72], [-4.73, -5.97, 32.8], [-2.89, -4.8, 31.27], [-4.76, -5.97, 30.36], [-12.18, -3.67, 29.41], [-4.78, -6.04, 27.9], [-13.91, -6.86, 27.07], [-2.85, -4.67, 27.81], [-8.46, -5.83, 38.01], [-4.73, -3.63, 37.0], [-6.59, -4.79, 36.14], [-4.73, -3.64, 34.67], [-6.59, -4.8, 33.72], [-8.46, -5.97, 32.8], [-6.63, -4.87, 31.29], [-8.44, -6.05, 30.31], [-4.76, -3.75, 29.45], [-8.42, -6.33, 27.81], [-6.42, -7.31, 26.73], [-6.52, -5.11, 25.89], [-10.32, -2.46, 38.01], [-6.59, -0.26, 37.0], [-8.46, -1.42, 36.14], [-6.59, -0.27, 34.67], [-8.46, -1.43, 33.72], [-10.32, -2.59, 32.8], [-8.47, -1.41, 31.32], [-10.28, -2.61, 30.35], [-6.62, -0.39, 29.89], [-10.23, -2.68, 27.88], [-8.52, -4.11, 26.99], [-8.6, -2.13, 25.92], [-2.87, -2.46, 38.01], [-10.32, -0.26, 37.0], [-1.0, -1.42, 36.14], [-10.32, -0.27, 34.67], [-1.0, -1.43, 33.72], [-2.86, -2.59, 32.8], [-0.99, -1.46, 31.27], [-2.88, -2.58, 30.37], [-10.29, -0.38, 29.53], [-2.95, -2.47, 27.97], [-12.26, -3.45, 26.88], [-0.86, -1.14, 26.28], [-6.59, -2.46, 38.01], [-2.86, -0.26, 37.0], [-4.73, -1.42, 36.14], [-2.86, -0.27, 34.67], [-4.73, -1.43, 33.72], [-6.59, -2.59, 32.8], [-4.76, -1.46, 31.3], [-6.64, -2.68, 30.42], [-2.88, -0.36, 29.45], [-6.75, -2.86, 27.93], [-4.78, -3.72, 26.97], [-5.09, -1.29, 26.45]], "relaxed_positions_A": [[-8.47, -5.12, 6.79], [-6.7, -7.4, 7.36], [-8.17, -9.98, 7.24], [-6.78, -2.45, 7.27], [-6.54, -5.64, 7.07], [-8.33, -8.18, 7.15], [-6.63, -0.71, 6.87], [-8.41, -3.18, 7.15], [-11.16, -0.05, 8.46], [-9.32, -2.51, 8.6], [-11.2, -5.01, 8.56], [-9.35, -7.56, 8.61], [-9.18, -0.6, 8.6], [-11.18, -3.05, 8.62], [-9.46, -5.7, 8.48], [-11.18, -8.08, 8.66], [-8.41, -5.07, 10.14], [-6.5, -7.5, 10.25], [-8.34, -10.08, 10.21], [-6.55, -2.51, 10.23], [-6.41, -5.59, 10.21], [-8.36, -8.1, 10.21], [-6.6, -0.63, 10.14], [-8.4, -2.99, 10.23], [-11.18, -0.0, 11.79], [-9.28, -2.43, 11.79], [-11.15, -5.0, 11.79], [-9.32, -7.57, 11.79], [-9.19, -0.53, 11.79], [-11.14, -3.04, 11.79], [-9.43, -5.7, 11.79], [-11.18, -8.03, 11.79], [-8.39, -5.06, 13.39], [-6.48, -7.49, 13.39], [-8.35, -10.06, 13.39], [-6.53, -2.51, 13.39], [-6.39, -5.58, 13.39], [-8.35, -8.1, 13.39], [-6.63, -0.64, 13.39], [-8.39, -2.98, 13.39], [-11.18, -0.0, 15.0], [-9.28, -2.43, 15.0], [-11.15, -5.0, 15.0], [-9.32, -7.57, 15.0], [-9.19, -0.53, 15.0], [-11.14, -3.04, 15.0], [-9.43, -5.7, 15.0], [-11.18, -8.03, 15.0], [-8.39, -5.06, 16.6], [-6.48, -7.49, 16.6], [-8.35, -10.06, 16.6], [-6.53, -2.51, 16.6], [-6.39, -5.58, 16.6], [-8.35, -8.1, 16.6], [-6.63, -0.64, 16.6], [-8.39, -2.98, 16.6], [-11.18, -0.0, 18.2], [-9.28, -2.43, 18.2], [-11.15, -5.0, 18.2], [-9.32, -7.57, 18.2], [-9.19, -0.53, 18.2], [-11.14, -3.04, 18.2], [-9.43, -5.7, 18.2], [-11.18, -8.03, 18.2], [-8.4, -5.09, 19.84], [-6.48, -7.5, 19.78], [-8.36, -10.06, 19.78], [-6.53, -2.5, 19.79], [-6.39, -5.59, 19.8], [-8.36, -8.08, 19.78], [-6.62, -0.63, 19.82], [-8.38, -3.01, 19.78], [-11.17, -0.05, 21.44], [-9.26, -2.45, 21.36], [-11.17, -5.01, 21.38], [-9.39, -7.56, 21.34], [-9.16, -0.55, 21.37], [-11.13, -3.06, 21.37], [-9.43, -5.68, 21.5], [-11.22, -8.08, 21.35], [-8.42, -5.04, 23.16], [-6.57, -7.53, 22.88], [-8.45, -10.08, 22.88], [-6.51, -2.51, 23.08], [-6.47, -5.64, 22.93], [-8.37, -8.14, 22.84], [-6.69, -0.63, 23.22], [-8.38, -2.98, 23.0], [-0.43, -0.05, 24.62], [-9.49, -2.31, 24.37], [-11.06, -5.11, 24.44], [-9.29, -7.6, 24.35], [-9.65, -0.48, 24.38], [-11.12, -3.23, 24.49], [-9.36, -5.76, 24.91], [-11.05, -8.03, 24.42], [-2.88, -5.12, 6.79], [-12.29, -7.4, 7.36], [-13.76, -9.98, 7.24], [-12.37, -2.45, 7.27], [-12.13, -5.64, 7.07], [-13.92, -8.18, 7.15], [-1.04, -0.71, 6.87], [-2.81, -3.18, 7.15], [-5.57, -0.05, 8.46], [-3.72, -2.51, 8.6], [-5.61, -5.01, 8.56], [-14.95, -7.56, 8.61], [-3.59, -0.6, 8.6], [-5.59, -3.05, 8.62], [-3.86, -5.7, 8.48], [-5.59, -8.08, 8.66], [-2.82, -5.07, 10.14], [-12.09, -7.5, 10.25], [-13.94, -10.08, 10.21], [-12.14, -2.51, 10.23], [-12.0, -5.59, 10.21], [-13.96, -8.1, 10.21], [-1.01, -0.63, 10.14], [-2.81, -2.99, 10.23], [-5.59, -0.0, 11.79], [-3.69, -2.43, 11.79], [-5.56, -5.0, 11.79], [-14.91, -7.57, 11.79], [-3.59, -0.53, 11.79], [-5.55, -3.04, 11.79], [-3.83, -5.7, 11.79], [-5.59, -8.03, 11.79], [-13.98, -5.06, 13.39], [-12.07, -7.49, 13.39], [-13.94, -10.06, 13.39], [-12.12, -2.51, 13.39], [-11.98, -5.58, 13.39], [-13.94, -8.1, 13.39], [-1.04, -0.64, 13.39], [-2.79, -2.98, 13.39], [-5.59, -0.0, 15.0], [-3.69, -2.43, 15.0], [-5.56, -5.0, 15.0], [-14.91, -7.57, 15.0], [-3.59, -0.53, 15.0], [-5.55, -3.04, 15.0], [-3.83, -5.7, 15.0], [-5.59, -8.03, 15.0], [-13.98, -5.06, 16.6], [-12.07, -7.49, 16.6], [-13.94, -10.06, 16.6], [-12.12, -2.51, 16.6], [-11.98, -5.58, 16.6], [-13.94, -8.1, 16.6], [-1.04, -0.64, 16.6], [-2.79, -2.98, 16.6], [-5.59, -0.0, 18.2], [-3.69, -2.43, 18.2], [-5.56, -5.0, 18.2], [-14.91, -7.57, 18.2], [-3.59, -0.53, 18.2], [-5.55, -3.04, 18.2], [-3.83, -5.7, 18.2], [-5.59, -8.03, 18.2], [-14.0, -5.09, 19.86], [-12.09, -7.5, 19.78], [-13.94, -10.05, 19.79], [-12.13, -2.51, 19.78], [-12.0, -5.59, 19.79], [-13.96, -8.08, 19.8], [-1.03, -0.63, 19.81], [-2.79, -3.02, 19.77], [-5.66, -0.05, 21.5], [-3.7, -2.47, 21.35], [-5.57, -4.98, 21.39], [-14.94, -7.56, 21.4], [-3.67, -0.57, 21.32], [-5.59, -3.02, 21.4], [-3.84, -5.68, 21.54], [-5.59, -8.07, 21.35], [-14.03, -5.14, 23.27], [-12.11, -7.54, 22.97], [-14.04, -10.08, 23.04], [-12.14, -2.6, 22.96], [-12.04, -5.64, 22.95], [-14.01, -8.12, 23.02], [-1.17, -0.73, 22.93], [-2.78, -3.08, 22.91], [-11.19, -10.01, 24.79], [-3.69, -2.37, 24.41], [-5.54, -5.09, 24.42], [-15.25, -7.76, 24.44], [-3.67, -0.5, 24.45], [-5.39, -3.23, 24.44], [-3.96, -5.94, 24.96], [-5.88, -8.12, 24.5], [-14.06, -9.18, 37.87], [-10.33, -6.98, 36.86], [-12.2, -8.14, 36.0], [-10.33, -6.99, 34.53], [-12.2, -8.15, 33.58], [-14.06, -9.32, 32.66], [-12.18, -8.11, 31.22], [-14.1, -9.25, 30.41], [-10.35, -7.14, 29.43], [-14.05, -9.12, 28.1], [-6.75, -0.48, 27.68], [-12.29, -8.73, 26.47], [-6.61, -9.18, 37.87], [-14.06, -6.98, 36.86], [-4.74, -8.14, 36.0], [-14.06, -6.99, 34.53], [-4.74, -8.15, 33.58], [-6.61, -9.32, 32.66], [-4.8, -8.13, 31.22], [-6.6, -9.35, 30.28], [-14.06, -7.0, 29.48], [-6.51, -9.46, 27.79], [-10.03, -0.33, 27.15], [-14.79, -8.53, 25.88], [-10.33, -9.18, 37.87], [-6.6, -6.98, 36.86], [-8.47, -8.14, 36.0], [-6.61, -6.99, 34.53], [-8.47, -8.15, 33.58], [-10.33, -9.32, 32.66], [-8.44, -8.18, 31.19], [-10.31, -9.32, 30.37], [-6.61, -7.17, 29.36], [-10.41, -9.36, 27.95], [-3.01, -0.43, 27.0], [-8.61, -8.24, 25.88], [-12.2, -5.81, 37.87], [-8.47, -3.61, 36.86], [-10.33, -4.77, 36.0], [-8.47, -3.62, 34.53], [-10.33, -4.78, 33.58], [-12.2, -5.94, 32.66], [-10.29, -4.78, 31.18], [-12.15, -5.92, 30.32], [-8.49, -3.85, 29.39], [-12.12, -5.9, 27.99], [-10.51, -7.19, 27.01], [-12.04, -5.59, 25.79], [-4.74, -5.81, 37.87], [-12.2, -3.61, 36.86], [-2.88, -4.77, 36.0], [-12.2, -3.62, 34.53], [-2.88, -4.78, 33.58], [-4.74, -5.94, 32.66], [-2.9, -4.8, 31.14], [-4.81, -5.96, 30.3], [-12.22, -3.68, 29.37], [-4.83, -5.99, 27.87], [-14.0, -6.9, 27.14], [-2.85, -4.69, 27.55], [-8.47, -5.81, 37.87], [-4.74, -3.61, 36.86], [-6.61, -4.77, 36.0], [-4.74, -3.62, 34.53], [-6.61, -4.78, 33.58], [-8.47, -5.94, 32.66], [-6.65, -4.84, 31.2], [-8.47, -6.03, 30.27], [-4.76, -3.76, 29.43], [-8.45, -6.31, 27.83], [-6.53, -7.31, 26.92], [-6.52, -5.17, 25.9], [-10.33, -2.44, 37.87], [-6.6, -0.23, 36.86], [-8.47, -1.4, 36.0], [-6.61, -0.25, 34.53], [-8.47, -1.41, 33.58], [-10.33, -2.57, 32.66], [-8.49, -1.41, 31.21], [-10.31, -2.57, 30.26], [-6.62, -0.37, 29.85], [-10.23, -2.63, 27.81], [-8.49, -4.12, 27.07], [-8.57, -2.24, 25.86], [-2.88, -2.44, 37.87], [-10.33, -0.23, 36.86], [-1.01, -1.4, 36.0], [-10.33, -0.25, 34.53], [-1.01, -1.41, 33.58], [-2.88, -2.57, 32.66], [-1.0, -1.45, 31.17], [-2.92, -2.55, 30.32], [-10.31, -0.37, 29.49], [-2.93, -2.5, 27.93], [-12.25, -3.47, 26.9], [-0.9, -1.18, 26.3], [-6.61, -2.44, 37.87], [-2.88, -0.23, 36.86], [-4.74, -1.4, 36.0], [-2.88, -0.25, 34.53], [-4.74, -1.41, 33.58], [-6.61, -2.57, 32.66], [-4.77, -1.45, 31.22], [-6.64, -2.65, 30.37], [-2.88, -0.36, 29.46], [-6.77, -2.82, 27.89], [-4.79, -3.71, 26.97], [-5.1, -1.3, 26.44]], "largest_force_eV_per_A": 0.038}, "notes_on_the_results": {"warnings": ["The joined cell has rearranged, moving an atom of H in PrH₂ by 1.9 Å, and another search could end elsewhere."]}, "run_times": ["structure search with the learned potential PET-MAD and D3 (300 atoms): 820 s on 16 vCPUs (AMD EPYC).", "r²SCAN+rVV10 potentials and edges of a bulk crystal in our DFT code (8 atoms): 4 s on 16 vCPUs (AMD EPYC).", "HSE06 band edges of a bulk crystal in our DFT code (8 atoms): 8 s on 16 vCPUs (AMD EPYC).", "r²SCAN+rVV10 relaxation of a slab in our DFT code, 3 runs (108 to 300 atoms): 61 to 750 s each on 16 vCPUs (AMD EPYC).", "r²SCAN+rVV10 single point of a slab in our DFT code (300 atoms): 256 s on 60 vCPUs (AMD EPYC).", "r²SCAN+rVV10 single point of a slab in our DFT code, 2 runs (108 to 192 atoms): 47 to 141 s each on 16 vCPUs (AMD EPYC)."]}